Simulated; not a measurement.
{"formula": "Fr2Li2P2S6", "space_group": "C2/m", "property": "band gap", "method": {"name": "HSE06, without phonons or spin–orbit coupling, but for the values that name the coupling", "program": "dft", "known_error": "In our tests on 150 semiconductors to which it gave 1 to 4 eV, HSE06 missed the measured gap by 0.3 eV on average, and was up to about 1 eV too narrow in ionic ones."}, "notes": ["HSE06's band edges were sought on its k-mesh, at points where the ground state's bands lie at or near their edges, and where its own levels pointed to a narrower gap. So a place that symmetry doesn't fix is usually taken from those bands, and is only rough.", "The change that spin–orbit coupling makes to the gap is from HSE06 made self-consistent with it.", "Coordinates of k are in the reciprocal axes of the conventional cell.", "The remaining notes are on the crystal's structure and ground state.", "Nearly all the compounds of Fr from which the hull is built are copies of like elements' compounds, so a missing competing phase is likelier than usual."], "values": {"band_gap_eV": 3.69, "gap_type": "indirect", "valence_top_at": "near k = (0.69, 0, 0.03)", "conduction_bottom_at": "near k = (0.51, 0, −0.47)", "least_direct_gap_eV": 3.89, "least_direct_gap_at": "near k = (0.52, 0, 0.45)", "band_gap_with_spin_orbit_eV": 3.68, "least_direct_gap_with_spin_orbit_eV": 3.89}, "structure": {"cell": {"a": 12.943, "b": 7.303, "c": 7.127, "beta": 98.52}, "sites": [["Fr", "4i", 0.1669, 0, 0.7429], ["Li", "4g", 0, 0.3108, 0], ["P", "4i", 0.4813, 0, 0.6502], ["S", "4i", 0.3811, 0, 0.1685], ["S", "8j", 0.0963, 0.2638, 0.3166]], "relaxed_in": "r²SCAN+rVV10", "starting_structure": "a guess, made by putting other elements into another crystal's structure, with its cell estimated from like compounds, by learned potentials and a fit to DFT's volumes"}, "ground_state": {"method": "r²SCAN+rVV10", "program": "dft", "energy_above_hull_meV_per_atom": 22, "band_gap_eV": 2.97, "band_gap_with_spin_orbit_eV": 2.97, "magnetic_order": "none"}, "run_times": {"this_property": ["HSE06 single point with band energies, 2 runs (12 atoms): 12 s (18 k-points, bands at 3 k-points) and 15 s (36 k-points, bands at 6 k-points) on 16 vCPUs.", "HSE06+SOC single point with band energies (12 atoms, 18 k-points, bands at 3 k-points): 12 min on 32 vCPUs (AMD EPYC).", "Together these used 6.6 vCPU-hours."]}}